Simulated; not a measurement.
{"formula": "LaCoAl4Si2", "space_group": "P4/mmm", "property": "Bader charges", "method": {"name": "r²SCAN, with Bader's analysis of the density", "program": "our DFT code", "known_error": "In our tests on over 100 crystals, our DFT code's and VASP's mean charges of an element differed by 0.01 e in the median, and by about 0.3 e at most, in perchlorates, where our DFT code's match a calculation with all the electrons."}, "notes": ["A Bader charge is not an oxidation state: in a salt it's usually smaller, and in an alloy it also counts how the atoms share the space.", "Our own script averages the atoms' charges, and gives any maximum of the density on a bond between two like atoms of a non-metal or metalloid to those atoms.", "Electrons between the atoms, as in an electride, count as an atom's unless the density has a maximum there."], "structure": {"cell": {"a": 4.152, "c": 8.054}, "sites": [["La", "1a", 0, 0, 0], ["Co", "1b", 0, 0, 0.5], ["Al", "4i", 0, 0.5, 0.3411], ["Si", "2h", 0.5, 0.5, 0.1444]], "relaxed_in": "r²SCAN", "starting_structure": "a guess, made by putting other elements into another crystal's structure, and relaxing or resizing it with learned potentials"}, "values": {"mean_charges_e": {"La": 1.42, "Co": -4.1, "Al": 1.64, "Si": -1.94}, "mean_basin_volumes_Å3": {"La": 21.3, "Co": 31.5, "Al": 8.4, "Si": 26.2}}, "ground_state": {"method": "r²SCAN", "program": "our DFT code", "energy_above_hull_meV_per_atom": 0, "magnetic_order": "none"}, "run_times": {"this_property": ["Our DFT code, r²SCAN single point with Bader charges (8 atoms, 600 k-points): 25 s on 4 vCPUs (AMD EPYC)."]}}